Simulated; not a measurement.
{"formula": "LaPdAg", "space_group": "Pnma", "property": "orbital make-up of the electronic states", "method": {"name": "r²SCAN, with Löwdin's projections of the states", "program": "our DFT code", "known_error": "In our tests on 61 crystals, our DFT code and VASP agreed within 0.05 eV on a centre and 1 point on a share nine times in ten, but another choice of orbitals often changes a share by 10 to 60% of itself, and typically moves a centre by 0.1 eV, or by 0.3 for an early metal's d and 0.7 for a metal's p."}, "notes": ["Our DFT code projects the states on free atoms' orbitals, made orthogonal by Löwdin's method, and our own script averages over energy, so counts and shares are approximate.", "A shell's centre is the mean energy of the middle 80% of its filled states, over all its element's atoms, and its marks are the means around their 10% and 90% points. Its count includes its share of the bonds, so a formally empty shell has one too.", "Energies are from the Fermi level, and states are counted down to −12 eV, or −17 for La 5d. A shell may have gaps between its marks, so its centre is a mean and needn't be a level. Weight in a distant band can pull a mark far out, and the centre too.", "Densities of states are of both spins, and are converged to about 5%, except beside narrow peaks and in dips. Those at the Fermi level are averaged over about 0.1 eV, so beside a steep edge they take in its tail.", "The rest of the states lies in shells that aren't named, such as most elements' outer s, or in no orbital, as between the atoms. Most metals' empty p shells aren't projected on, so their neighbours' counts and shares take in part of that weight.", "The d shell of La is wide enough to take in part of the neighbours' states, so its weight in the filled states and at the Fermi level can be too high.", "The f shell of La is empty in the free atom, so its count is mixed in from other states, and its weight in the filled states and at the Fermi level depends much on the projection."], "caution": "The crystal's structure or ground state is in some doubt; see the notes after the results.", "structure": {"cell": {"a": 7.402, "b": 4.199, "c": 8.76}, "sites": [["La", "4c", 0.0585, 0.25, 0.1902], ["Pd", "4c", 0.2343, 0.25, 0.8752], ["Ag", "4c", 0.1229, 0.25, 0.5603]], "relaxed_in": "r²SCAN", "starting_structure": "a guess, made by putting other elements into another crystal's structure, and relaxing or resizing it with learned potentials"}, "values": {"filled_shells": {"La 5d": {"electrons_per_atom": 2.1, "centre_eV": -2.34, "lower_mark_eV": -5.0, "upper_mark_eV": -0.3}, "La 4f": {"electrons_per_atom": 0.2, "centre_eV": -2.38, "lower_mark_eV": -4.7, "upper_mark_eV": -0.3}, "Pd 4d": {"electrons_per_atom": 9.3, "centre_eV": -3.17, "lower_mark_eV": -4.5, "upper_mark_eV": -2.4}, "Ag 4d": {"electrons_per_atom": 9.8, "centre_eV": -4.99, "lower_mark_eV": -5.5, "upper_mark_eV": -3.5}}, "states_at_the_fermi_level_per_eV_per_atom": 0.48, "mean_states_per_eV_per_atom_in_ranges_from_the_fermi_level": {"−1.5 to 0 eV": 0.39, "−0.3 to 0 eV": 0.41, "0 to 0.3 eV": 0.59, "0 to 1.5 eV": 0.78}, "shares_at_the_fermi_level_percent": {"La 5d": 54, "Pd 4d": 7, "La 4f": 6, "Ag 4d": 2, "the rest": 31}, "states_at_the_fermi_level_per_eV_per_atom_of_its_element": {"La 5d": 0.77, "La 4f": 0.086, "Pd 4d": 0.094, "Ag 4d": 0.031}}, "ground_state": {"method": "r²SCAN", "program": "our DFT code", "energy_above_hull_meV_per_atom": 0, "magnetic_order": "none"}, "notes_on_the_results": {"notes": ["Within 1.5 eV of the Fermi level the density of states, per eV and atom and averaged over about 0.1 eV, is highest (1.06) at +1.35 eV. Within 1.5 eV of the Fermi level it is lowest (0.28) at −0.70 eV.", "The remaining notes are on the crystal's structure and ground state.", "Learned potentials relaxed some other structures of this formula and put them higher, and DFT didn't calculate them, so one may still be lower."]}, "run_times": {"this_property": ["Our DFT code, r²SCAN single point with density of states (12 atoms, 180 k-points, 1,152-point k-mesh for the density of states): 35 s on 16 vCPUs (AMD EPYC)."]}}